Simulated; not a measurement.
{"material": "P6₃/mmc Zn(0001) on P6₃mc InN(0001)A", "family": "metals on semiconductors and insulators", "design": {"substrate": "InN", "film": "Zn", "fit": 1}, "method": "One abrupt interface between two stoichiometric slabs in vacuum, at 0 K, with the film strained to the substrate. Indices are on the axes of each space group's standard setting. Each crystal was relaxed beforehand in r²SCAN+rVV10 in VASP. The learned potential PET-MAD ranked its faces and endings, and with D3 chose the arrangement, and but for magnetic metals and some other magnets set the film's thinning and inner displacements and each slab's far face, which DFT holds as they are. r²SCAN+rVV10 in our DFT code (PAW, 480 eV, dipole correction) relaxed up to 6 Å on each side of the interface, and the same atoms of each slab alone, for up to three pairs of endings. The values are those of the pair with the highest work of separation less the cost of its two cuts, which is the potential's less what the bare slabs gain in DFT. Band edges are those of the unstrained bulk crystals in HSE06, plus any spin–orbit shift from r²SCAN in VASP, lined up by the atoms' potentials in each slab's middle, and followed to the interface along any field there.", "check_against_measurements": {"summary": "The barriers were compared with published measurements on 249 pairs, whatever face was measured and with a pair's two barriers related by its measured gap, and were 0.45 eV off for electrons and 0.53 for holes (root mean square), with the largest misses on wide gaps. Their differences between two substrates under one metal beat predicting none, though for electrons only narrowly without the gaps of over 5 eV, but those between two metals on one substrate didn't: they were 0.44 eV off against 0.38, though 70% of those measured at 0.2 eV or more had the right sign. The works were compared with those of 62 pairs, mostly from liquid drops on ceramics or glass and then raised by 28% (the median by which the solid metals' calculated surface energies exceed their liquids' measured surface tensions), and were 0.76 J/m² too high on average, most of all on nitrides, SiC and diamond, and their differences were worse than predicting none (1.04 against 0.54 J/m²). The dipole is unchecked. Where two metals' barriers were calculated to differ by 0.65 eV or more, the measured difference was typically a third of that, so a ranking of metals is the calculation's, and may not hold in real contacts. The 25 electron barriers that were calculated at 0.6 eV or less, with 1.5 eV or more for holes, were 0.5 eV too low on average. About a fifth of the library was added after this comparison: most of its magnets, ordered alloys and semimetals, every crystal of over 24 atoms, and those with Pr, Nd or a noble gas. Eleven electron barriers with those metals, seven of them Cr's, were then 0.77 eV off, or 0.43 without Cr on BN, which was 2.2 eV too low. Three more were stopped unfinished.", "properties": {"electron barrier": {"bar": "missed, with an error in a change of substrate of 0.63 eV, against a bar of 0.40 and 1.31 for predicting no change", "least_change_taken_as_resolved": "0.65 eV"}, "hole barrier": {"bar": "missed, with an error in a change of substrate of 0.80 eV, against a bar of 0.40 and 1.71 for predicting no change", "least_change_taken_as_resolved": "0.8 eV"}}, "failed": {"a barrier's change between two metals on one substrate": "an error of 0.44 eV, against a bar of 0.40 and 0.38 for predicting no change", "work of separation": "an error in a change of 1.04 J/m², against a bar of 0.45 and 0.54 for predicting no change"}}, "warnings": ["Nothing tests how far the two crystals would react in time, or whether this interface could be grown. Other faces, endings or oxygen contents can give very different values."], "caution": "Some of these results are doubtful; see the notes after them.", "substrate": {"formula": "InN", "space_group": "P6_3mc", "lattice_lengths_A": [3.54, 3.54, 5.723], "face": "(0001)A", "cells_in_the_ending": 4, "outer_planes_before_relaxing": "N, In₄ at 2.2 Å, N₄ at 2.9 Å", "on_the_relaxed_bare_face": "each element's outermost atom lies at a depth of 0.0 Å for N and 1.2 Å for In", "hse06_gap_eV": 0.68, "r2scan_rvv10_gap_without_spin_orbit_coupling_eV": 0.04, "spin_orbit_coupling_included": true, "bare_ionisation_energy_eV": 5.9, "bare_electron_affinity_eV": 5.21}, "film": {"formula": "Zn", "space_group": "P6_3/mmc", "lattice_lengths_A": [2.628, 2.628, 4.727], "face": "(0001)", "cells_in_the_ending": 1, "outer_planes_before_relaxing": "Zn, Zn at 2.4 Å", "note": "The lattice lengths are the unstrained crystal's, and the bare levels the strained film's.", "bare_work_function_eV": 4.42}, "fit": "7 cells of Zn(0001) on 4 of InN(0001)A, with [41-50] along [11-20], in 43.4 Å² and 99 atoms; the film is strained by +1.8% and +1.8% in the plane and −4.2% along its normal", "values": {"electron_barrier_eV": -0.66, "hole_barrier_eV": 1.35, "work_of_separation_J_per_m2": 1.98, "shortest_distance_across_A": 1.9, "interface_dipole_eV": -0.13}, "standard_errors": {"electron_barrier_eV": 0.66, "hole_barrier_eV": 0.66, "interface_dipole_eV": 0.66}, "definitions": {"electron_barrier_eV": "The substrate's conduction edge less the Fermi level.", "hole_barrier_eV": "The Fermi level less the substrate's valence edge.", "work_of_separation_J_per_m2": "The energy to part the interface into two relaxed slabs, with the film still strained.", "shortest_distance_across_A": "The shortest distance between an atom of the substrate and one of the film.", "interface_dipole_eV": "How far joining raises the film's levels against the substrate's, from where a common vacuum level puts them.", "standard_errors": "Rough allowances for tied endings, a field in a slab, charge in r²SCAN's bands or a semimetal's gap on the k-mesh. They aren't statistical, and leave out the method's own error."}, "search": ["the learned potential PET-MAD, with D3's dispersion, relaxed 32 placings of 2 pairs of endings, and has a work of separation of 2.10 J/m² for this one", "InN(0001)A is made neutral by a partly filled outer plane, and ends, before relaxing and in 4 cells of its face, in N, In₄ at 2.2 Å, N₄ at 2.9 Å", "Zn ends, before relaxing and in one cell of its face, in Zn, Zn at 2.4 Å"], "other_endings": [], "bonding": "shortest distance across 1.90 Å (Zn–N, the film's atom first); contacts within 1.17 times their covalent radii and 0.7 Å of both atoms' shortest: Zn–N 6.9 per nm² at 1.90–1.91 Å, Zn–In 6.9 per nm² at 2.83–2.85 Å", "structure": {"cell_A": [[7.081, 0.0, 0.0], [-3.54, 6.132, 0.0], [0.0, 0.0, 46.08]], "symbols": "N N N In In In In N N N N In In In In N N N N In In In In N N N N In In In In N N N N In In In In N N N N In In In In N N N N In In In In N N N N In In In In N Zn Zn Zn Zn Zn Zn Zn Zn Zn Zn Zn Zn Zn Zn Zn Zn Zn Zn Zn Zn Zn Zn Zn Zn Zn Zn Zn Zn Zn Zn Zn Zn Zn Zn Zn", "substrate_atoms": 64, "positions_from_the_learned_potential_A": [[1.8, 5.08, 6.86], [3.54, 2.08, 6.86], [-1.8, 5.09, 6.86], [5.12, 0.9, 7.47], [3.54, 4.08, 7.44], [1.97, 0.91, 7.48], [-0.0, 4.3, 7.48], [5.32, 1.03, 9.63], [3.54, 4.09, 9.66], [1.76, 1.03, 9.63], [0.0, 4.07, 9.63], [1.79, 5.1, 10.31], [3.54, 2.06, 10.31], [-1.79, 5.1, 10.31], [0.0, 2.04, 10.33], [1.77, 5.11, 12.48], [3.54, 2.04, 12.48], [-1.77, 5.11, 12.48], [-0.0, 2.04, 12.48], [5.31, 1.02, 13.17], [3.54, 4.09, 13.17], [1.77, 1.02, 13.17], [-0.0, 4.09, 13.17], [5.31, 1.02, 15.34], [3.54, 4.09, 15.34], [1.77, 1.02, 15.34], [-0.0, 4.09, 15.34], [1.77, 5.11, 16.03], [3.54, 2.04, 16.03], [-1.77, 5.11, 16.03], [-0.0, 2.04, 16.03], [1.77, 5.11, 18.2], [3.54, 2.04, 18.2], [-1.77, 5.11, 18.2], [-0.0, 2.04, 18.2], [5.31, 1.02, 18.9], [3.54, 4.09, 18.9], [1.77, 1.02, 18.9], [-0.0, 4.09, 18.9], [5.31, 1.02, 21.06], [3.54, 4.09, 21.06], [1.77, 1.02, 21.06], [-0.0, 4.09, 21.06], [1.77, 5.11, 21.76], [3.54, 2.04, 21.76], [-1.77, 5.11, 21.76], [-0.0, 2.04, 21.76], [1.78, 5.11, 23.93], [3.54, 2.05, 23.93], [-1.78, 5.11, 23.93], [0.0, 2.04, 23.95], [5.3, 1.02, 24.58], [3.54, 4.09, 24.61], [1.78, 1.02, 24.58], [-0.0, 4.1, 24.58], [5.28, 1.01, 26.76], [3.54, 4.09, 26.8], [1.8, 1.01, 26.76], [0.0, 4.12, 26.76], [1.77, 5.11, 27.52], [3.54, 2.04, 27.52], [-1.77, 5.11, 27.52], [-0.0, 2.05, 27.3], [0.0, 2.04, 29.41], [3.54, 4.09, 39.22], [-2.02, 3.79, 36.91], [3.55, 4.09, 34.68], [-2.04, 3.77, 32.44], [3.55, 4.08, 30.02], [1.01, 3.21, 39.22], [2.54, 2.92, 36.91], [1.02, 3.21, 34.68], [2.52, 2.95, 32.44], [1.13, 3.36, 30.18], [3.04, 1.46, 39.22], [4.56, 1.17, 36.91], [3.04, 1.46, 34.68], [4.6, 1.15, 32.46], [3.08, 1.45, 30.28], [5.57, 2.33, 39.22], [0.01, 2.04, 36.91], [5.57, 2.33, 34.68], [0.01, 2.05, 32.55], [5.39, 2.36, 30.2], [0.51, 0.58, 39.22], [2.03, 0.29, 36.91], [0.51, 0.58, 34.68], [2.02, 0.34, 32.46], [0.58, 0.4, 30.17], [-1.01, 4.96, 39.22], [0.51, 4.67, 36.91], [-1.01, 4.96, 34.68], [0.47, 4.64, 32.46], [-1.02, 5.01, 30.28], [1.52, 5.84, 39.22], [3.04, 5.55, 36.91], [1.52, 5.84, 34.68], [3.07, 5.55, 32.44], [1.49, 5.81, 30.28]], "relaxed_positions_A": [[1.8, 5.08, 6.86], [3.54, 2.08, 6.86], [-1.8, 5.09, 6.86], [5.12, 0.9, 7.47], [3.54, 4.08, 7.44], [1.97, 0.91, 7.48], [-0.0, 4.3, 7.48], [5.32, 1.03, 9.63], [3.54, 4.09, 9.66], [1.76, 1.03, 9.63], [0.0, 4.07, 9.63], [1.79, 5.1, 10.31], [3.54, 2.06, 10.31], [-1.79, 5.1, 10.31], [0.0, 2.04, 10.33], [1.77, 5.11, 12.48], [3.54, 2.04, 12.48], [-1.77, 5.11, 12.48], [0.0, 2.04, 12.48], [5.31, 1.02, 13.17], [3.54, 4.09, 13.17], [1.77, 1.02, 13.17], [0.0, 4.09, 13.17], [5.31, 1.02, 15.34], [3.54, 4.09, 15.34], [1.77, 1.02, 15.34], [0.0, 4.09, 15.34], [1.77, 5.11, 16.03], [3.54, 2.04, 16.03], [-1.77, 5.11, 16.03], [0.0, 2.04, 16.03], [1.77, 5.11, 18.2], [3.54, 2.04, 18.2], [-1.77, 5.11, 18.2], [0.0, 2.04, 18.2], [5.31, 1.02, 18.9], [3.54, 4.09, 18.9], [1.77, 1.02, 18.9], [0.0, 4.09, 18.9], [5.31, 1.02, 21.06], [3.54, 4.09, 21.06], [1.77, 1.02, 21.06], [0.0, 4.09, 21.06], [1.77, 5.11, 21.76], [3.54, 2.04, 21.76], [-1.77, 5.11, 21.76], [0.0, 2.04, 21.76], [1.78, 5.11, 23.92], [3.54, 2.05, 23.92], [-1.78, 5.11, 23.92], [-0.0, 2.04, 23.95], [5.3, 1.01, 24.59], [3.54, 4.09, 24.62], [1.78, 1.01, 24.59], [0.0, 4.11, 24.59], [5.28, 1.01, 26.76], [3.54, 4.09, 26.81], [1.8, 1.0, 26.76], [0.01, 4.13, 26.76], [1.77, 5.12, 27.53], [3.53, 2.04, 27.53], [-1.76, 5.11, 27.53], [0.0, 2.05, 27.31], [0.0, 2.04, 29.41], [3.54, 4.09, 39.24], [-2.02, 3.79, 36.92], [3.54, 4.09, 34.69], [-2.03, 3.78, 32.45], [3.55, 4.09, 30.12], [1.01, 3.21, 39.24], [2.53, 2.92, 36.92], [1.01, 3.21, 34.69], [2.53, 2.93, 32.45], [1.11, 3.36, 30.23], [3.03, 1.46, 39.24], [4.55, 1.17, 36.92], [3.04, 1.46, 34.69], [4.6, 1.15, 32.46], [3.07, 1.45, 30.26], [5.56, 2.33, 39.24], [0.0, 2.04, 36.92], [5.57, 2.33, 34.69], [0.01, 2.05, 32.57], [5.38, 2.35, 30.22], [0.51, 0.58, 39.24], [2.03, 0.29, 36.92], [0.51, 0.58, 34.69], [2.02, 0.34, 32.46], [0.6, 0.42, 30.22], [-1.01, 4.96, 39.24], [0.51, 4.67, 36.92], [-1.01, 4.96, 34.69], [0.48, 4.66, 32.48], [-1.01, 5.01, 30.27], [1.52, 5.84, 39.24], [3.04, 5.55, 36.92], [1.52, 5.84, 34.69], [3.06, 5.55, 32.46], [1.5, 5.81, 30.27]], "largest_force_eV_per_A": 0.026}, "notes_on_the_results": {"known_limit": "Against measurements of liquid metals on crystals with a gap, this method's works of separation did worse than predicting no change. They are those of ideal, clean faces, and can be many times the measured ones, above all on diamond, SiC and nitrides. ", "warnings": ["Alone, the slab of InN has states deep in its gap, as a face that isn't fully reconstructed does. Its bare levels, the dipole and the work may therefore be far from a real surface's, and so may the line-up where the crystals hardly bond.", "r²SCAN all but closes InN's gap, so its edges are less sure.", "The Fermi level has reached r²SCAN's own conduction band, whose carriers hold it back, so the barriers are less sure. The edges are read just behind the relaxed atoms.", "A negative barrier's size isn't reliable, since the edges were corrected after the charge had settled, and the k-mesh misses the band's extremum. It means that there is little or no barrier, and that the other is about the gap.", "Alone, the slab of InN has rearranged, moving an atom of N by 2.2 Å. Its bare levels are that slab's, and the work is measured against it."]}, "run_times": ["structure search with the learned potential PET-MAD and D3 (99 atoms): 286 s on 16 vCPUs (AMD EPYC).", "r²SCAN+rVV10 potentials and edges of a bulk crystal in our DFT code (4 atoms): 4 s on 16 vCPUs (AMD EPYC).", "HSE06 band edges of a bulk crystal in our DFT code (4 atoms): 6 s on 16 vCPUs (AMD EPYC).", "r²SCAN+rVV10 relaxation of a slab in our DFT code, 3 runs (35 to 99 atoms): 31 to 542 s each on 16 vCPUs (Intel Xeon).", "r²SCAN+rVV10 single point of a slab in our DFT code, 3 runs (35 to 99 atoms): 56 to 668 s each on 16 vCPUs (Intel Xeon)."]}